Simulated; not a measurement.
{"series": "Adsorption of the compounds SiX4 on Si(100)-(2×1), with one F on each dimer atom, beyond DFT", "what_changes": "the ligands", "about": "These values are gathered from the members' own records, and the series may have further members that aren't given here. A pair of members is compared in the methods that have both. The methods disagree on it if two put it in opposite orders, each by more than any stated margin, and it's otherwise too close to tell if one is within that margin. Signs are counted likewise. A percentage is null where the mean size is within the margin. Agreement between methods doesn't show that they're right.", "quantities": [{"quantity": "adsorption energy, in eV", "methods_and_checks": ["Plane-wave PAW DFT, with one adsorbate in a periodic slab's cell. A learned potential proposed the poses, r²SCAN+rVV10 relaxed the best, and the other functionals took its lowest structure, which they relaxed again on metals and left as it was elsewhere, so another form may be lower in them. Each value is for the lowest structure found in which the adsorbate stays whole, counted from the clean slab and the free adsorbate, and is negative for binding. A member that reacted in every start, or in effect in its lowest structure, is missing. Reactions weren't searched for and no barrier was calculated, so a member with no remark on a lower product may be only metastable too. Members can also differ in their cell, as each one's coverage shows, and unlike surfaces in their slab's thickness and in how fully they're ended. The methods beyond DFT are single points on r²SCAN+rVV10's structures. The RPA takes the whole slab and PBEsol's orbitals, and rSE adds renormalised single excitations. A CCSD(T)-corrected value is RPA+rSE's on the slab, or failing that r²SCAN+rVV10's, plus CCSD(T)'s difference from it on a capped cluster."], "members": [{"member": "SiH4", "note": "0.8 per nm²; no bond to the surface; in r²SCAN+rVV10 its class is unchecked against measurements; in CCSD(T) its class is unchecked against measurements", "CCSD(T)-corrected": -0.21, "RPA+rSE": -0.25, "RPA": -0.16, "r²SCAN+rVV10": -0.24, "rev-vdW-DF2": -0.21, "RPBE-D3": -0.16, "HSE06-D3": -0.27, "ωB97M-V": -0.28}, {"member": "SiCl4", "note": "0.8 per nm²; no bond to the surface; in r²SCAN+rVV10 its class is unchecked against measurements; in CCSD(T) its class is unchecked against measurements", "CCSD(T)-corrected": -0.27, "RPA+rSE": -0.31, "RPA": -0.19, "r²SCAN+rVV10": -0.33, "rev-vdW-DF2": -0.24, "RPBE-D3": -0.14, "HSE06-D3": -0.36, "ωB97M-V": -0.37}], "agreement": {"margin": 0.05, "all methods": {"on_each_member's_sign": {"agree": 2, "disagree": 0}, "on_each_pair's_order": {"agree": 0, "disagree": 0, "too_close_to_tell": 1}}, "RPA+rSE against CCSD(T)-corrected": {"on_each_member's_sign": {"agree": 2, "disagree": 0}, "on_each_pair's_order": {"agree": 1, "disagree": 0}, "mean_difference": -0.04, "mean_absolute_difference_as_percent_of_the_mean_size": 16.7, "mean_absolute_difference_in_changes_between_members_as_percent_of_their_mean_size": 0.0}, "RPA against CCSD(T)-corrected": {"on_each_member's_sign": {"agree": 2, "disagree": 0}, "on_each_pair's_order": {"agree": 0, "disagree": 0, "too_close_to_tell": 1}, "mean_difference": 0.065, "mean_absolute_difference_as_percent_of_the_mean_size": 27.1, "mean_absolute_difference_in_changes_between_members_as_percent_of_their_mean_size": 50.0}, "r²SCAN+rVV10 against CCSD(T)-corrected": {"on_each_member's_sign": {"agree": 2, "disagree": 0}, "on_each_pair's_order": {"agree": 1, "disagree": 0}, "mean_difference": -0.045, "mean_absolute_difference_as_percent_of_the_mean_size": 18.8, "mean_absolute_difference_in_changes_between_members_as_percent_of_their_mean_size": 50.0}, "rev-vdW-DF2 against CCSD(T)-corrected": {"on_each_member's_sign": {"agree": 2, "disagree": 0}, "on_each_pair's_order": {"agree": 0, "disagree": 0, "too_close_to_tell": 1}, "mean_difference": 0.015, "mean_absolute_difference_as_percent_of_the_mean_size": 6.3, "mean_absolute_difference_in_changes_between_members_as_percent_of_their_mean_size": 50.0}, "RPBE-D3 against CCSD(T)-corrected": {"on_each_member's_sign": {"agree": 2, "disagree": 0}, "on_each_pair's_order": {"agree": 0, "disagree": 0, "too_close_to_tell": 1}, "mean_difference": 0.09, "mean_absolute_difference_as_percent_of_the_mean_size": 37.5, "mean_absolute_difference_in_changes_between_members_as_percent_of_their_mean_size": 133.3}, "HSE06-D3 against CCSD(T)-corrected": {"on_each_member's_sign": {"agree": 2, "disagree": 0}, "on_each_pair's_order": {"agree": 1, "disagree": 0}, "mean_difference": -0.075, "mean_absolute_difference_as_percent_of_the_mean_size": 31.2, "mean_absolute_difference_in_changes_between_members_as_percent_of_their_mean_size": 50.0}, "ωB97M-V against CCSD(T)-corrected": {"on_each_member's_sign": {"agree": 2, "disagree": 0}, "on_each_pair's_order": {"agree": 1, "disagree": 0}, "mean_difference": -0.085, "mean_absolute_difference_as_percent_of_the_mean_size": 35.4, "mean_absolute_difference_in_changes_between_members_as_percent_of_their_mean_size": 50.0}}}]}